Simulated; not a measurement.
{"formula": "Y2In3Ge3", "space_group": "Pmmm", "property": "plasma frequency and Fermi velocity", "method": {"name": "r²SCAN", "program": "The DFT code and BoltzTraP2 26.3.1", "known_error": "In our tests on 28 metals, its plasma frequencies missed the measured ones by 13% in the median and were mostly too high, most of all in the magnets Fe and FeSn, at 1.7 and 2.6 times the measured."}, "notes": ["BoltzTraP2 interpolated the bands from 3600 irreducible k-points. The sums over the Fermi surface are at 300 K, without spin–orbit coupling. The plasma frequency is Drude's, unscreened. All electrons are taken to have one mean free path λ, which isn't calculated. Correlations that make electrons heavier are left out."], "structure": {"cell": {"a": 4.457, "b": 4.71, "c": 8.473}, "sites": [["Y", "2q", 0, 0, 0.2636], ["In", "1e", 0, 0.5, 0], ["In", "2t", 0.5, 0.5, 0.2585], ["Ge", "1b", 0.5, 0, 0], ["Ge", "1d", 0.5, 0, 0.5], ["Ge", "1g", 0, 0.5, 0.5]], "relaxed_in": "r²SCAN", "starting_structure": "a guess, made by putting other elements into a known structure and scaling its cell"}, "values": {"plasma_frequency_eV": 6.6, "rms_fermi_velocity_1e5_m_per_s": 9.08, "resistivity_times_mean_free_path_1e-16_ohm_m2": 11.1, "lowest_plasma_frequency_eV": 6.24, "highest_plasma_frequency_eV": 6.88, "resistivity_times_mean_free_path_along_best_axis_1e-16_ohm_m2": 10.2, "resistivity_times_mean_free_path_along_worst_axis_1e-16_ohm_m2": 12.4}, "ground_state": {"method": "r²SCAN", "program": "dft", "energy_above_hull_meV_per_atom": 80, "magnetic_order": "none"}, "notes_on_the_results": {"notes": ["The plasma frequency is 6.88 eV along b, 6.66 along a and 6.24 along c, with a root mean square of 6.60. On their own k-mesh, these sums have 0.45 states per eV and atom at the Fermi level.", "The resistivity times λ is 10.2 × 10⁻¹⁶ Ω m² along b, 10.9 along a and 12.4 along c, with a harmonic mean of 11.1."]}, "run_times": {"this_property": ["r²SCAN single point with band energies (8 atoms, 252 k-points, bands at 80 k-points): 12 s on 4 vCPUs (AMD EPYC).", "r²SCAN single point with band energies, 9 runs (8 atoms, 252 k-points): from 9 s (bands at 210 k-points) to 34 s (bands at 1,800 k-points) on 16 vCPUs (AMD EPYC), summing to 2.5 min.", "BoltzTraP2, band interpolation and Boltzmann transport, 4 runs (8 atoms, 5 bands): from 11 s (504 irreducible k-points) to 18 s (1,320 irreducible k-points) on 4 vCPUs (AMD EPYC), summing to 58 s.", "BoltzTraP2, band interpolation and Boltzmann transport (8 atoms, 5 bands, 3,600 irreducible k-points): 2.4 min on 32 vCPUs (AMD EPYC).", "Together these used 2.0 vCPU-hours."]}}